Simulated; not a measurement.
{"material": "P2₁/c As₂Se₃(010) on P6₃/mmc WSe₂(0001)", "family": "junctions of semiconductors and insulators", "design": {"substrate": "WSe2", "film": "As2Se3", "fit": 1}, "method": "One abrupt interface between two stoichiometric slabs in vacuum, at 0 K, with the film strained to the substrate. Indices are on the axes of each space group's standard setting. Each crystal was relaxed beforehand in r²SCAN+rVV10 in VASP. The learned potential PET-MAD ranked its faces and endings, and with D3 chose the arrangement, and but for magnetic metals and some other magnets set the film's thinning and inner displacements and each slab's far face, which DFT holds as they are. r²SCAN+rVV10 in our DFT code (PAW, 480 eV, dipole correction) relaxed up to 6 Å on each side of the interface, and the same atoms of each slab alone, for up to three pairs of endings. The values are those of the pair with the highest work of separation less the cost of its two cuts, which is the potential's less what the bare slabs gain in DFT. Band edges are those of the unstrained bulk crystals in HSE06, plus any spin–orbit shift from r²SCAN in VASP, lined up by the atoms' potentials in each slab's middle, and followed to the interface along any field there.", "check_against_measurements": {"summary": "The valence offsets were compared with published measurements on 103 pairs, whatever face was measured, and the conduction offsets on 40, many of them derived from measured gaps. They were 0.91 and 0.93 eV off (root mean square). Half of the valence offsets were within 0.38 eV, but 19 missed by over 1 eV, and the worst by 3.9 eV. Sorted afterwards, those with a face that is said to be made neutral by a partly filled plane, or with a warning of a field, did no better than predicting no change, and those with a gap of over 6 eV were about 1.2 eV off. The work and the dipole are unchecked. About a fifth of the library was added after this comparison: most of its magnets, ordered alloys and semimetals, every crystal of over 24 atoms, and those with Pr, Nd or a noble gas.", "properties": {"valence offset": {"bar": "missed, with a mean error in a change of 0.92 eV, against a bar of 0.35 and 1.76 for predicting no change", "least_change_taken_as_resolved": "0.95 eV"}, "conduction offset": {"bar": "missed, with a mean error in a change of 0.70 eV, against a bar of 0.35 and 1.42 for predicting no change", "least_change_taken_as_resolved": "0.95 eV"}}}, "warnings": ["Nothing tests how far the two crystals would react in time, or whether this interface could be grown. Other faces, endings or oxygen contents can give very different values."], "substrate": {"formula": "WSe2", "space_group": "P6_3/mmc", "lattice_lengths_A": [3.299, 3.299, 13.083], "face": "(0001)", "cells_in_the_ending": 1, "outer_planes_before_relaxing": "Se, W at 1.7 Å", "on_the_relaxed_bare_face": "each element's outermost atom lies at a depth of 0.0 Å for Se and 1.7 Å for W", "hse06_gap_eV": 1.42, "r2scan_rvv10_gap_without_spin_orbit_coupling_eV": 1.12, "spin_orbit_coupling_included": true, "bare_ionisation_energy_eV": 5.12, "bare_electron_affinity_eV": 3.7}, "film": {"formula": "As2Se3", "space_group": "P2_1/c", "lattice_lengths_A": [4.306, 9.982, 12.828], "face": "(010)", "cells_in_the_ending": 1, "outer_planes_before_relaxing": "Se₂, As₂Se at 1.0 Å, As₂Se at 2.2 Å, Se₂ at 3.0 Å", "on_the_relaxed_bare_face": "each element's outermost atom lies at a depth of 0.0 Å for Se and 0.8 Å for As", "note": "The lattice lengths are the unstrained crystal's, and the bare levels the strained film's.", "hse06_gap_eV": 1.96, "r2scan_rvv10_gap_without_spin_orbit_coupling_eV": 1.47, "spin_orbit_coupling_included": true, "bare_ionisation_energy_eV": 5.64, "bare_electron_affinity_eV": 3.68}, "fit": "2 cells of As₂Se₃(010) on 11 of WSe₂(0001), with [100] along [5-4-10], in 103.7 Å² and 232 atoms; the film is strained by +2.4% and −3.0% in the plane and +0.4% along its normal", "values": {"valence_offset_eV": -0.48, "conduction_offset_eV": 0.07, "work_of_separation_J_per_m2": 0.29, "shortest_distance_across_A": 3.33, "interface_dipole_eV": 0.04, "alignment": "between types I and II, as the two conduction edges are nearly level"}, "standard_errors": {}, "definitions": {"valence_offset_eV": "The film's valence edge less the substrate's.", "conduction_offset_eV": "The film's conduction edge less the substrate's.", "work_of_separation_J_per_m2": "The energy to part the interface into two relaxed slabs, with the film still strained.", "shortest_distance_across_A": "The shortest distance between an atom of the substrate and one of the film.", "interface_dipole_eV": "How far joining raises the film's levels against the substrate's, from where a common vacuum level puts them."}, "search": ["the learned potential PET-MAD, with D3's dispersion, relaxed 32 placings, and has a work of separation of 0.30 J/m² for this one", "WSe₂ ends, before relaxing and in one cell of its face, in Se, W at 1.7 Å", "As₂Se₃ ends, before relaxing and in one cell of its face, in Se₂, As₂Se at 1.0 Å, As₂Se at 2.2 Å, Se₂ at 3.0 Å"], "other_endings": [], "bonding": "shortest distance across 3.33 Å (Se–Se, the film's atom first); contacts within 1.17 times their covalent radii and 0.7 Å of both atoms' shortest: none", "structure": {"cell_A": [[-1.65, 8.572, 0.0], [-11.548, -2.857, 0.0], [0.0, 0.0, 64.0]], "symbols": "Se W Se Se W Se Se W Se Se W Se Se W Se Se W Se Se W Se Se W Se Se W Se Se W Se Se W Se Se W Se Se W Se Se W Se Se W Se Se W Se Se W Se Se W Se Se W Se Se W Se Se W Se Se W Se Se W Se Se W Se Se W Se Se W Se Se W Se Se W Se Se W Se Se W Se Se W Se Se W Se Se W Se Se W Se Se W Se Se W Se Se W Se Se W Se Se W Se Se W Se Se W Se Se W Se Se W Se Se W Se Se Se As As Se Se As As Se Se Se Se As As Se Se As As Se Se Se Se As As Se Se As As Se Se Se Se As As Se Se As As Se Se Se Se As As Se Se As As Se Se Se Se As As Se Se As As Se Se Se Se As As Se Se As As Se Se Se Se As As Se Se As As Se Se Se Se As As Se Se As As Se Se Se Se As As Se Se As As Se Se", "substrate_atoms": 132, "positions_from_the_learned_potential_A": [[-8.24, 0.95, 7.34], [-9.89, 1.9, 9.0], [-8.24, 0.95, 10.66], [-9.9, 1.9, 13.98], [-8.25, 0.95, 15.64], [-9.9, 1.9, 17.31], [-8.25, 0.95, 20.52], [-9.9, 1.9, 22.19], [-8.25, 0.95, 23.85], [-9.91, 1.91, 27.17], [-8.27, 0.96, 28.83], [-9.91, 1.91, 30.5], [-9.89, 3.8, 7.34], [-11.54, 4.76, 9.0], [-9.89, 3.8, 10.66], [-11.55, 4.76, 13.98], [-9.9, 3.81, 15.64], [-11.55, 4.76, 17.31], [-9.9, 3.81, 20.52], [-11.55, 4.76, 22.19], [-9.9, 3.81, 23.85], [-11.56, 4.77, 27.17], [-9.9, 3.82, 28.83], [-11.55, 4.77, 30.48], [-4.94, 0.95, 7.34], [-6.59, 1.9, 9.0], [-4.95, 0.95, 10.66], [-6.6, 1.9, 13.98], [-4.95, 0.95, 15.64], [-6.6, 1.9, 17.31], [-4.95, 0.95, 20.52], [-6.6, 1.9, 22.19], [-4.95, 0.95, 23.85], [-6.62, 1.91, 27.17], [-4.96, 0.97, 28.82], [-6.62, 1.91, 30.48], [-6.59, 3.8, 7.34], [-8.24, 4.76, 9.0], [-6.59, 3.8, 10.66], [-8.25, 4.76, 13.98], [-6.6, 3.81, 15.64], [-8.25, 4.76, 17.31], [-6.6, 3.81, 20.52], [-8.25, 4.76, 22.19], [-6.6, 3.81, 23.85], [-8.26, 4.77, 27.17], [-6.61, 3.82, 28.83], [-8.26, 4.77, 30.5], [-8.24, 6.66, 7.34], [-8.24, -0.96, 9.0], [-8.24, 6.66, 10.66], [-8.25, -0.95, 13.98], [-8.25, 6.67, 15.64], [-8.25, -0.95, 17.31], [-8.25, 6.67, 20.52], [-8.25, -0.95, 22.19], [-8.25, 6.67, 23.85], [-8.26, -0.94, 27.16], [-8.27, 6.68, 28.83], [-8.26, -0.95, 30.5], [-1.64, 0.95, 7.34], [-3.3, 1.9, 9.0], [-1.65, 0.95, 10.66], [-3.3, 1.9, 13.98], [-1.65, 0.95, 15.64], [-3.3, 1.9, 17.31], [-1.65, 0.95, 20.52], [-3.3, 1.9, 22.19], [-1.65, 0.95, 23.85], [-3.31, 1.91, 27.16], [-1.66, 0.95, 28.82], [-3.3, 1.91, 30.49], [-3.29, 3.8, 7.34], [-4.95, 4.76, 9.0], [-3.3, 3.8, 10.66], [-4.95, 4.76, 13.98], [-3.3, 3.81, 15.64], [-4.95, 4.76, 17.31], [-3.3, 3.81, 20.52], [-4.95, 4.76, 22.19], [-3.3, 3.81, 23.85], [-4.96, 4.77, 27.17], [-3.31, 3.82, 28.83], [-4.96, 4.77, 30.49], [-4.94, 6.66, 7.34], [-4.95, -0.96, 9.0], [-4.95, 6.66, 10.66], [-4.95, -0.95, 13.98], [-4.95, 6.67, 15.64], [-4.95, -0.95, 17.31], [-4.95, 6.67, 20.52], [-4.95, -0.95, 22.19], [-4.95, 6.67, 23.85], [-4.96, -0.94, 27.17], [-4.96, 6.67, 28.83], [-4.96, -0.93, 30.48], [-9.89, -1.91, 7.34], [-11.54, -0.96, 9.0], [-9.89, -1.91, 10.66], [-11.55, -0.95, 13.98], [-9.9, -1.9, 15.64], [-11.55, -0.95, 17.31], [-9.9, -1.9, 20.52], [-11.55, -0.95, 22.19], [-9.9, -1.9, 23.85], [-11.56, -0.94, 27.17], [-9.91, -1.9, 28.82], [-11.56, -0.96, 30.49], [-11.54, 0.95, 7.34], [-1.65, 4.76, 9.0], [-11.54, 0.95, 10.66], [-1.65, 4.76, 13.98], [-11.55, 0.95, 15.64], [-1.65, 4.76, 17.31], [-11.55, 0.95, 20.52], [-1.65, 4.76, 22.19], [-11.55, 0.95, 23.85], [-1.66, 4.77, 27.17], [-11.56, 0.96, 28.83], [-1.66, 4.77, 30.5], [-1.64, 6.66, 7.34], [-3.3, 7.61, 9.0], [-1.65, 6.66, 10.66], [-3.3, 7.62, 13.98], [-1.65, 6.67, 15.64], [-3.3, 7.62, 17.31], [-1.65, 6.67, 20.52], [-3.3, 7.62, 22.19], [-1.65, 6.67, 23.85], [-3.31, 7.62, 27.16], [-1.66, 6.67, 28.83], [-3.32, 7.62, 30.5], [-10.62, -1.64, 56.66], [-5.51, -0.36, 56.47], [-1.03, 2.37, 55.81], [-4.23, 1.54, 55.67], [-9.26, 5.58, 55.58], [-2.25, 0.58, 54.66], [-9.58, -2.0, 54.55], [-6.4, -1.22, 54.42], [-12.52, 4.67, 53.75], [-6.09, 6.21, 53.55], [-8.61, 0.72, 51.66], [-2.2, 2.25, 51.35], [-6.66, -0.43, 50.79], [-3.49, 0.37, 50.56], [-10.82, -2.25, 50.55], [-5.47, 1.33, 49.55], [-10.49, 5.35, 49.54], [-2.12, 7.43, 49.31], [-7.56, -1.33, 48.75], [-2.43, 0.01, 48.43], [-10.54, -1.82, 46.65], [-5.4, -0.49, 46.33], [-0.94, 2.18, 45.78], [-4.11, 1.4, 45.55], [-9.15, 5.43, 45.53], [-2.13, 0.43, 44.54], [-9.48, -2.17, 44.52], [-6.3, -1.4, 44.3], [-12.41, 4.51, 43.74], [-5.99, 6.03, 43.42], [-8.61, 0.72, 41.64], [-2.2, 2.25, 41.33], [-6.66, -0.43, 40.76], [-3.49, 0.37, 40.54], [-10.82, -2.25, 40.53], [-5.47, 1.33, 39.53], [-10.49, 5.35, 39.52], [-2.12, 7.43, 39.29], [-7.56, -1.33, 38.73], [-2.43, 0.01, 38.41], [-10.56, -1.47, 36.48], [-5.6, -0.2, 36.3], [-1.03, 2.51, 35.72], [-4.24, 1.71, 35.66], [-9.28, 5.72, 35.22], [-2.27, 0.74, 34.6], [-9.65, -1.88, 34.29], [-6.36, -1.02, 34.17], [-12.64, 4.77, 33.65], [-5.99, 6.41, 33.51], [-11.45, 2.65, 56.66], [-6.33, 3.93, 56.47], [-1.85, 6.65, 55.81], [-5.06, 5.83, 55.67], [-8.44, 1.3, 55.58], [-3.08, 4.86, 54.66], [-10.41, 2.28, 54.55], [-7.23, 3.06, 54.42], [-11.69, 0.38, 53.75], [-5.26, 1.92, 53.55], [-9.43, 5.0, 51.66], [-3.02, 6.53, 51.35], [-7.48, 3.85, 50.79], [-4.31, 4.65, 50.56], [-11.65, 2.03, 50.55], [-6.3, 5.62, 49.55], [-9.67, 1.06, 49.54], [-1.3, 3.14, 49.31], [-8.39, 2.95, 48.75], [-3.25, 4.29, 48.43], [-11.36, 2.47, 46.65], [-6.22, 3.8, 46.33], [-1.77, 6.47, 45.78], [-4.94, 5.68, 45.55], [-8.33, 1.14, 45.53], [-2.95, 4.71, 44.54], [-10.31, 2.12, 44.52], [-7.12, 2.89, 44.3], [-11.59, 0.22, 43.74], [-5.17, 1.75, 43.42], [-9.43, 5.0, 41.64], [-3.02, 6.53, 41.33], [-7.48, 3.85, 40.76], [-4.31, 4.65, 40.54], [-11.65, 2.03, 40.53], [-6.3, 5.62, 39.53], [-9.67, 1.06, 39.52], [-1.3, 3.14, 39.29], [-8.39, 2.95, 38.73], [-3.25, 4.29, 38.41], [-11.4, 2.82, 36.5], [-6.43, 4.07, 36.31], [-1.88, 6.78, 35.75], [-5.09, 5.97, 35.67], [-8.46, 1.43, 35.22], [-3.11, 5.01, 34.61], [-10.47, 2.45, 34.31], [-7.19, 3.25, 34.18], [-11.8, 0.54, 33.63], [-5.17, 2.12, 33.5]], "relaxed_positions_A": [[-8.24, 0.95, 7.34], [-9.89, 1.9, 9.0], [-8.24, 0.95, 10.66], [-9.9, 1.9, 13.98], [-8.25, 0.95, 15.64], [-9.9, 1.9, 17.31], [-8.25, 0.95, 20.52], [-9.9, 1.9, 22.19], [-8.25, 0.95, 23.85], [-9.91, 1.91, 27.15], [-8.26, 0.96, 28.81], [-9.91, 1.91, 30.49], [-9.89, 3.8, 7.34], [-11.54, 4.76, 9.0], [-9.89, 3.8, 10.66], [-11.55, 4.76, 13.98], [-9.9, 3.81, 15.64], [-11.55, 4.76, 17.31], [-9.9, 3.81, 20.52], [-11.55, 4.76, 22.19], [-9.9, 3.81, 23.85], [-11.56, 4.76, 27.15], [-9.9, 3.81, 28.81], [-11.55, 4.77, 30.47], [-4.94, 0.95, 7.34], [-6.59, 1.9, 9.0], [-4.95, 0.95, 10.66], [-6.6, 1.9, 13.98], [-4.95, 0.95, 15.64], [-6.6, 1.9, 17.31], [-4.95, 0.95, 20.52], [-6.6, 1.9, 22.19], [-4.95, 0.95, 23.85], [-6.61, 1.92, 27.15], [-4.96, 0.97, 28.81], [-6.62, 1.92, 30.47], [-6.59, 3.8, 7.34], [-8.24, 4.76, 9.0], [-6.59, 3.8, 10.66], [-8.25, 4.76, 13.98], [-6.6, 3.81, 15.64], [-8.25, 4.76, 17.31], [-6.6, 3.81, 20.52], [-8.25, 4.76, 22.19], [-6.6, 3.81, 23.85], [-8.26, 4.77, 27.15], [-6.61, 3.82, 28.81], [-8.26, 4.77, 30.49], [-8.24, 6.66, 7.34], [-8.24, -0.96, 9.0], [-8.24, 6.66, 10.66], [-8.25, -0.95, 13.98], [-8.25, 6.67, 15.64], [-8.25, -0.95, 17.31], [-8.25, 6.67, 20.52], [-8.25, -0.95, 22.19], [-8.25, 6.67, 23.85], [-8.26, -0.94, 27.14], [-8.26, 6.67, 28.81], [-8.26, -0.95, 30.48], [-1.64, 0.95, 7.34], [-3.3, 1.9, 9.0], [-1.65, 0.95, 10.66], [-3.3, 1.9, 13.98], [-1.65, 0.95, 15.64], [-3.3, 1.9, 17.31], [-1.65, 0.95, 20.52], [-3.3, 1.9, 22.19], [-1.65, 0.95, 23.85], [-3.31, 1.91, 27.14], [-1.66, 0.95, 28.81], [-3.3, 1.91, 30.48], [-3.29, 3.8, 7.34], [-4.95, 4.76, 9.0], [-3.3, 3.8, 10.66], [-4.95, 4.76, 13.98], [-3.3, 3.81, 15.64], [-4.95, 4.76, 17.31], [-3.3, 3.81, 20.52], [-4.95, 4.76, 22.19], [-3.3, 3.81, 23.85], [-4.96, 4.77, 27.15], [-3.31, 3.82, 28.81], [-4.95, 4.76, 30.48], [-4.94, 6.66, 7.34], [-4.95, -0.96, 9.0], [-4.95, 6.66, 10.66], [-4.95, -0.95, 13.98], [-4.95, 6.67, 15.64], [-4.95, -0.95, 17.31], [-4.95, 6.67, 20.52], [-4.95, -0.95, 22.19], [-4.95, 6.67, 23.85], [-4.96, -0.94, 27.15], [-4.96, 6.67, 28.82], [-4.97, -0.93, 30.47], [-9.89, -1.91, 7.34], [-11.54, -0.96, 9.0], [-9.89, -1.91, 10.66], [-11.55, -0.95, 13.98], [-9.9, -1.9, 15.64], [-11.55, -0.95, 17.31], [-9.9, -1.9, 20.52], [-11.55, -0.95, 22.19], [-9.9, -1.9, 23.85], [-11.56, -0.94, 27.14], [-9.9, -1.9, 28.8], [-11.56, -0.96, 30.47], [-11.54, 0.95, 7.34], [-1.65, 4.76, 9.0], [-11.54, 0.95, 10.66], [-1.65, 4.76, 13.98], [-11.55, 0.95, 15.64], [-1.65, 4.76, 17.31], [-11.55, 0.95, 20.52], [-1.65, 4.76, 22.19], [-11.55, 0.95, 23.85], [-1.66, 4.77, 27.15], [-11.56, 0.96, 28.82], [-1.66, 4.77, 30.49], [-1.64, 6.66, 7.34], [-3.3, 7.61, 9.0], [-1.65, 6.66, 10.66], [-3.3, 7.62, 13.98], [-1.65, 6.67, 15.64], [-3.3, 7.62, 17.31], [-1.65, 6.67, 20.52], [-3.3, 7.62, 22.19], [-1.65, 6.67, 23.85], [-3.31, 7.62, 27.15], [-1.66, 6.68, 28.82], [-3.31, 7.63, 30.49], [-10.72, -1.57, 56.64], [-5.6, -0.29, 56.45], [-1.12, 2.44, 55.79], [-4.33, 1.61, 55.65], [-9.36, 5.65, 55.55], [-2.35, 0.65, 54.64], [-9.68, -1.93, 54.53], [-6.5, -1.15, 54.4], [-12.61, 4.74, 53.73], [-6.18, 6.28, 53.52], [-8.7, 0.79, 51.64], [-2.29, 2.31, 51.33], [-6.75, -0.36, 50.77], [-3.58, 0.44, 50.54], [-10.92, -2.18, 50.53], [-5.57, 1.4, 49.53], [-10.59, 5.42, 49.52], [-2.22, 7.5, 49.29], [-7.66, -1.26, 48.73], [-2.52, 0.08, 48.41], [-10.63, -1.75, 46.63], [-5.49, -0.42, 46.31], [-1.04, 2.25, 45.75], [-4.21, 1.47, 45.53], [-9.25, 5.5, 45.51], [-2.22, 0.5, 44.52], [-9.58, -2.1, 44.5], [-6.4, -1.33, 44.28], [-12.5, 4.58, 43.72], [-6.09, 6.1, 43.4], [-8.7, 0.79, 41.62], [-2.29, 2.31, 41.31], [-6.75, -0.36, 40.74], [-3.58, 0.44, 40.51], [-10.92, -2.18, 40.5], [-5.57, 1.4, 39.51], [-10.59, 5.42, 39.49], [-2.22, 7.5, 39.27], [-7.66, -1.26, 38.71], [-2.52, 0.08, 38.39], [-10.54, -1.46, 36.45], [-5.61, -0.2, 36.27], [-1.03, 2.49, 35.73], [-4.24, 1.7, 35.66], [-9.27, 5.74, 35.23], [-2.27, 0.74, 34.59], [-9.64, -1.9, 34.27], [-6.35, -1.03, 34.14], [-12.66, 4.76, 33.66], [-5.96, 6.42, 33.49], [-11.54, 2.72, 56.64], [-6.43, 4.0, 56.45], [-1.95, 6.72, 55.79], [-5.15, 5.9, 55.65], [-8.53, 1.37, 55.55], [-3.17, 4.93, 54.64], [-10.5, 2.35, 54.53], [-7.32, 3.13, 54.4], [-11.79, 0.45, 53.73], [-5.36, 1.99, 53.52], [-9.53, 5.07, 51.64], [-3.12, 6.6, 51.33], [-7.58, 3.92, 50.77], [-4.41, 4.72, 50.54], [-11.74, 2.1, 50.53], [-6.39, 5.69, 49.53], [-9.76, 1.13, 49.52], [-1.4, 3.21, 49.29], [-8.48, 3.02, 48.73], [-3.35, 4.36, 48.41], [-11.46, 2.54, 46.63], [-6.32, 3.87, 46.31], [-1.86, 6.54, 45.75], [-5.03, 5.75, 45.53], [-8.42, 1.21, 45.51], [-3.05, 4.78, 44.52], [-10.4, 2.19, 44.5], [-7.22, 2.96, 44.28], [-11.68, 0.29, 43.72], [-5.26, 1.82, 43.4], [-9.53, 5.07, 41.62], [-3.12, 6.6, 41.31], [-7.58, 3.92, 40.74], [-4.41, 4.72, 40.51], [-11.74, 2.1, 40.5], [-6.39, 5.69, 39.51], [-9.76, 1.13, 39.49], [-1.4, 3.21, 39.27], [-8.48, 3.02, 38.71], [-3.35, 4.36, 38.39], [-11.38, 2.84, 36.49], [-6.44, 4.06, 36.27], [-1.88, 6.76, 35.77], [-5.09, 5.96, 35.67], [-8.46, 1.44, 35.26], [-3.11, 5.01, 34.61], [-10.46, 2.43, 34.32], [-7.19, 3.22, 34.15], [-11.81, 0.54, 33.64], [-5.15, 2.11, 33.49]], "largest_force_eV_per_A": 0.018}, "run_times": ["structure search with the learned potential PET-MAD and D3 (232 atoms): 254 s on 16 vCPUs (Intel Xeon).", "r²SCAN+rVV10 potentials and edges of a bulk crystal in our DFT code, 2 runs (6 to 20 atoms): 6 to 7 s each on 16 vCPUs (AMD EPYC).", "HSE06 band edges of a bulk crystal in our DFT code, 2 runs (6 to 20 atoms): 15 to 35 s each on 16 vCPUs (AMD EPYC).", "r²SCAN+rVV10 relaxation of a slab in our DFT code, 3 runs (100 to 232 atoms): 96 to 911 s each on 16 vCPUs (AMD EPYC, Intel Xeon).", "r²SCAN+rVV10 single point of a slab in our DFT code (232 atoms): 440 s on 60 vCPUs (AMD EPYC).", "r²SCAN+rVV10 single point of a slab in our DFT code, 2 runs (100 to 132 atoms): 97 to 247 s each on 16 vCPUs (AMD EPYC)."]}